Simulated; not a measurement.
{"formula": "(H3O)SO3Cl", "space_group": "Pnma", "property": "Bader charges", "method": {"name": "r²SCAN+rVV10, with Bader's analysis of the density", "program": "our DFT code", "known_error": "In our tests on over 100 crystals, our DFT code's and VASP's mean charges of an element differed by 0.01 e in the median, and by about 0.3 e at most, in perchlorates, where our DFT code's match a calculation with all the electrons."}, "notes": ["Sites are numbered by element in the order of the structure's list, and are given only where an element's atoms differ by 0.05 e or more.", "A Bader charge is not an oxidation state: in a salt it's usually smaller, and in an alloy it also counts how the atoms share the space.", "Our own script averages the atoms' charges, and gives any maximum of the density on a bond between two like atoms of a non-metal or metalloid to those atoms.", "The remaining notes are on the crystal's structure and ground state.", "In a crystal of molecules, the gap in r²SCAN+rVV10 was typically 35 to 45% narrower than by G₀W₀ in our tests."], "structure": {"cell": {"a": 8.559, "b": 6.277, "c": 8.076}, "sites": [["H", "4c", 0.2368, 0.25, 0.0332], ["H", "8d", 0.1118, 0.12, 0.1545], ["S", "4c", 0.4777, 0.25, 0.78], ["Cl", "4c", 0.1382, 0.25, 0.5287], ["O", "4c", 0.1808, 0.25, 0.142], ["O", "4c", 0.3283, 0.25, 0.8628], ["O", "8d", -0.0119, 0.5571, 0.1873]], "relaxed_in": "r²SCAN+rVV10", "starting_structure": "a guess, made by putting other elements into another crystal's structure, and relaxing or resizing it with learned potentials"}, "values": {"mean_charges_e": {"H": 0.69, "S": 3.59, "Cl": -0.28, "O": -1.34}, "charges_of_unlike_sites_e": {"O1": -1.25, "O2": -1.38, "O3": -1.37}, "mean_basin_volumes_Å3": {"H": 1.3, "S": 4.7, "Cl": 29.3, "O": 17.3}}, "ground_state": {"method": "r²SCAN+rVV10", "program": "our DFT code", "energy_above_hull_meV_per_atom": 0, "magnetic_order": "none"}, "run_times": {"this_property": ["Our DFT code, r²SCAN+rVV10 single point with Bader charges (36 atoms, 96 k-points): 25 s on 16 vCPUs (Intel Xeon)."]}}